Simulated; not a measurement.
{"formula": "Ti3Se2", "space_group": "I4/mmm", "property": "plasma frequency and Fermi velocity", "method": {"name": "r²SCAN+rVV10", "program": "The DFT code and BoltzTraP2 26.3.1", "known_error": "In our tests on 28 metals, its plasma frequencies missed the measured ones by 13% in the median and were mostly too high, most of all in the magnets Fe and FeSn, at 1.7 and 2.6 times the measured."}, "notes": ["BoltzTraP2 interpolated the bands from 525 irreducible k-points. The sums over the Fermi surface are at 300 K, without spin–orbit coupling. The plasma frequency is Drude's, unscreened. All electrons are taken to have one mean free path λ, which isn't calculated. Correlations that make electrons heavier are left out."], "structure": {"cell": {"a": 3.358, "c": 16.481}, "sites": [["Ti", "2a", 0, 0, 0], ["Ti", "4e", 0, 0, 0.4014], ["Se", "4e", 0, 0, 0.1605]], "relaxed_in": "r²SCAN+rVV10", "starting_structure": "a guess, made by putting other elements into a known structure and scaling its cell"}, "values": {"plasma_frequency_eV": 2.96, "rms_fermi_velocity_1e5_m_per_s": 4.02, "resistivity_times_mean_free_path_1e-16_ohm_m2": 23.4, "lowest_plasma_frequency_eV": 0.75, "highest_plasma_frequency_eV": 3.59, "resistivity_times_mean_free_path_along_best_axis_1e-16_ohm_m2": 15.9, "resistivity_times_mean_free_path_along_worst_axis_1e-16_ohm_m2": 347}, "ground_state": {"method": "r²SCAN+rVV10", "program": "dft", "energy_above_hull_meV_per_atom": 43, "magnetic_order": "none"}, "notes_on_the_results": {"notes": ["The plasma frequency is 3.59 eV in the ab plane and 0.75 along c, with a root mean square of 2.96.", "The resistivity times λ is 15.9 × 10⁻¹⁶ Ω m² in the ab plane and 347 along c, with a harmonic mean of 23.4."]}, "run_times": {"this_property": ["r²SCAN+rVV10 single point with band energies, 2 runs (5 atoms, 576 k-points): 10 s (bands at 218 k-points) and 11 s (bands at 87 k-points) on 4 vCPUs (AMD EPYC).", "r²SCAN+rVV10 single point with band energies, 3 runs (5 atoms, 576 k-points): from 6 s to 10 s (both of those: bands at 320 k-points) on 16 vCPUs (AMD EPYC), summing to 23 s.", "BoltzTraP2, band interpolation and Boltzmann transport, 3 runs (5 atoms, 4 bands): from 3 s (87 irreducible k-points) to 4 s (525 irreducible k-points) on 4 vCPUs (AMD EPYC), summing to 10 s.", "Together these used 8.2 vCPU-minutes."]}}